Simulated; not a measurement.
{"subject": "Diffusion of B along the coincidence interface of Ir(111) with Ti-terminated TiN(111)", "series": ["Solutes and the host's own atoms diffusing along the coincidence interface of Ir(111) with Ti-terminated TiN(111), in which the moving element changes", "Diffusion of B along interfaces of Ir (fcc), in which the liner or cap changes"], "method": "Plane-wave PAW r²SCAN, at a cutoff of 570 eV, with no spin–orbit coupling, zero-point energy, tunnelling or entropy. The periodic cell has 187 sites and one defect, 10.9 Å from its images. Its size is fixed, as are the atoms at its second interface, 13.4 Å away through the Ir and 9.4 Å on the other side. The perfect crystal's cell has 108 sites, and meshes that are about as dense. A learned potential proposed the defect's forms and the hops between them, some of several atoms at once, from 4.5 Å into the Ir, where heights are negative, to 1.0 Å beyond the interface. The guest wasn't tried on the sites of the TiN or inside that, where it may lie lower. An optimiser of ours then relaxed on r²SCAN's forces the forms that might be lowest, and the forms and saddles of the lowest routes, aiming at 0.03 eV/Å, on 4 k-points and with a Gaussian smearing of 0.25 eV. Those runs had no spin. Hops in which atoms pass from site to site in a ring round the cell were left out. Each relaxed hop was traced from end to end, in steps that move no atom by more than about 1 Å, so a short one may have no points but its ends and its top. No frequencies were calculated. Each energy is a single point on 25 k-points, with a search for lower electronic states, extrapolated from a smearing of 0.15 eV. There the program solves a few k-points and interpolates to the rest, and the search's trials take a coarser mesh. The other methods are such single points on r²SCAN's deciding structures, on 25 k-points, scaled to their own volume of Ir: PBEsol (480 eV, lengths × 0.9959) and RPBE (480 eV, lengths × 1.011). Lengths, charges and moments are r²SCAN's. A route is a chain of hops that carries B on without end, at least partly along the named direction, and its migration barrier is its highest point over that defect's lowest form. Each activation energy counts from the lowest state in its own cell, so where the interface binds the mover it can have a higher one than the crystal and still carry more. An activation energy adds the cost of forming that defect from the lowest state of B in the same cell, with the host's atoms taken from or given to the perfect crystal. B was made to travel only as an interstitial.", "known_errors": "In random cases without a gap, a second search, twice as hard and on another potential, changed the easiest direction's value by 0.03 eV on average (2% of the mean value), and by over 0.1 eV in 4 of 32, and the other direction's by 0.02 eV on average (1% of the mean value), and by over 0.1 eV in 3 of 32. In tests, mostly of metals' grain boundaries, a new search in a cell of about twice the area changed the easiest direction's value by 0.15 eV on average (8% of the mean value), and by over 0.1 eV in 7 of 12, and the other direction's by 0.13 eV on average (6% of the mean value), and by over 0.1 eV in 3 of 11. One ordered boundary or interface at 0 K isn't a real one, which is more disordered and has many routes.", "lab_check": "This sort missed its lab check, of activation energies along wires' interfaces. Differences between liners or caps were off by 0.39 eV, or 128% of their measured size. Real liners and caps are often amorphous, and ours are crystals.", "clean_interface": {"method": "r²SCAN", "surface_cells_of_wire_and_partner": [16, 13], "angle_between_their_shortest_lattice_vectors_deg": 13.9, "wire_strain_percent": 0, "partner_principal_strains_percent": [0.8, 0.8], "wire_thickness_A": 13.4, "partner_thickness_A": 9.4, "wire_atoms_in_a_full_layer": 16, "wire_atoms_added_at_the_interface": 0, "wires_outer_layers": [{"atoms": 16, "spacing_from_the_partners_first_layer_A": 2.2}], "pairs_across_the_interface": {"Ir-N": {"shortest_A": 3.36}, "Ir-Ti": {"shortest_A": 2.41, "within_3.61_A": {"pairs_per_nm2": 46.9, "mean_A": 2.88}}}, "work_of_separation_J_m2": 5.85, "work_of_parting_one_layer_within_the_wire_J_m2": 3.65, "found_by": "learned potentials' searches over translations and the number of the wire's atoms, with the lowest forms relaxed in r²SCAN. The orientation and termination were chosen, and the interface was kept sharp."}, "in_the_perfect_crystal": [{"defect": "B on a site", "searched": {"PET-MAD": {"starts": 5, "forms": 1}, "r²SCAN": {"forms": 1}}, "forms": [{"form": "A", "B": {"neighbours_A": {"Ir": [2.04, 2.04, 2.04, 2.05, 2.47]}, "next_atom_beyond_those_A": 3.06, "Voronoi_volume_A3": 12.5, "from_the_nearest_Ir_site_A": 1.39, "Bader_charge_e": 0.48}, "over_the_lowest_form_eV": {"r²SCAN": 0.0}}], "lowest_form_over_the_lowest_state_of_B_here_eV": {"r²SCAN": 0.61, "PBEsol": 0.79, "RPBE": 0.68}}, {"defect": "B as an interstitial", "searched": {"PET-MAD": {"starts": 23, "forms": 2, "paths": 8}, "r²SCAN": {"forms": 2, "paths": 1}}, "forms": [{"form": "A", "B": {"neighbours_A": {"Ir": [2.05, 2.05, 2.05, 2.05, 2.05, 2.05]}, "next_atom_beyond_those_A": 3.36, "Voronoi_volume_A3": 8.7, "Bader_charge_e": 0.39}, "over_the_lowest_form_eV": {"r²SCAN": 0.0}}, {"form": "B", "B": {"neighbours_A": {"Ir": [1.92, 1.93, 1.93, 1.93]}, "next_atom_beyond_those_A": 3.2, "Voronoi_volume_A3": 10.5, "Bader_charge_e": 1.04}, "over_the_lowest_form_eV": {"r²SCAN": 2.33}}], "lowest_form_over_the_lowest_state_of_B_here_eV": {"r²SCAN": 0.0, "PBEsol": 0.0, "RPBE": 0.0}, "main_hops": [{"hop": 1, "between_forms": ["A", "B"], "atoms_that_move_A": [["B", 1.66]], "B_at_the_top": {"neighbours_A": {"Ir": [1.89, 1.89, 1.89, 2.1]}, "next_atom_beyond_those_A": 2.86, "Voronoi_volume_A3": 10.2, "Bader_charge_e": 1.07}, "top_over_its_two_ends_eV": {"r²SCAN": [2.4, 0.07]}, "top_over_the_lowest_form_eV": {"r²SCAN": 2.4}}], "lowest_route_in_any_direction": {"hops_in_a_repeat": 2, "repeat_A": 2.72, "highest_hop": 1, "migration_barrier_eV": {"r²SCAN": 2.4, "PBEsol": 2.5, "RPBE": 2.26}}}], "at_the_interface": [{"defect": "B on a site", "searched": {"PET-MAD": {"starts": 28, "forms": 12}, "r²SCAN": {"forms": 1}}, "forms": [{"form": "A", "B": {"height_A": -1.98, "neighbours_A": {"Ir": [2.04, 2.05, 2.05, 2.06, 2.37]}, "next_atom_beyond_those_A": 3.1, "Voronoi_volume_A3": 12.0, "from_the_nearest_Ir_site_A": 1.49, "Bader_charge_e": 0.36}, "over_the_lowest_form_eV": {"r²SCAN": 0.0}}], "lowest_form_over_the_lowest_state_of_B_here_eV": {"r²SCAN": 0.92, "PBEsol": 1.08, "RPBE": 0.89}}, {"defect": "B as an interstitial", "searched": {"PET-MAD": {"starts": 166, "forms": 24, "paths": 242}, "r²SCAN": {"forms": 12, "paths": 3, "further_tops_looked_at": 19}}, "forms": [{"form": "A", "B": {"height_A": -0.15, "neighbours_A": {"Ir": [2.0, 2.0, 2.01], "Ti": [2.22, 2.23, 2.23]}, "next_atom_beyond_those_A": 2.99, "Voronoi_volume_A3": 10.0, "Bader_charge_e": -0.12}, "over_the_lowest_form_eV": {"r²SCAN": 0.0}}, {"form": "B", "B": {"height_A": -2.19, "neighbours_A": {"Ir": [2.05, 2.06, 2.07, 2.08, 2.09, 2.1]}, "next_atom_beyond_those_A": 3.32, "Voronoi_volume_A3": 8.9, "Bader_charge_e": 0.33}, "over_the_lowest_form_eV": {"r²SCAN": 0.29}}, {"form": "C", "B": {"height_A": -2.19, "neighbours_A": {"Ir": [2.04, 2.05, 2.07, 2.09, 2.09, 2.1]}, "next_atom_beyond_those_A": 3.28, "Voronoi_volume_A3": 9.0, "Bader_charge_e": 0.32}, "over_the_lowest_form_eV": {"r²SCAN": 0.4}}, {"form": "D", "B": {"height_A": -2.19, "neighbours_A": {"Ir": [2.06, 2.06, 2.06, 2.08, 2.09, 2.09]}, "next_atom_beyond_those_A": 3.37, "Voronoi_volume_A3": 8.9, "Bader_charge_e": 0.33}, "over_the_lowest_form_eV": {"r²SCAN": 0.4}}], "lowest_form_over_the_lowest_state_of_B_here_eV": {"r²SCAN": 0.0, "PBEsol": 0.0, "RPBE": 0.0}, "main_hops": [{"hop": 1, "between_forms": ["B", "C"], "atoms_that_move_A": [["B", 2.65]], "B_at_the_top": {"height_A": -1.7, "neighbours_A": {"Ir": [1.92, 1.93, 2.01, 2.03]}, "next_atom_beyond_those_A": 2.86, "Voronoi_volume_A3": 10.5, "Bader_charge_e": 0.87}, "top_over_its_two_ends_eV": {"r²SCAN": [1.48, 1.37]}, "top_over_the_lowest_form_eV": {"r²SCAN": 1.77}}, {"hop": 2, "between_forms": ["D", "C"], "atoms_that_move_A": [["B", 2.73]], "B_at_the_top": {"height_A": -1.83, "neighbours_A": {"Ir": [1.89, 1.93, 1.95, 2.13]}, "next_atom_beyond_those_A": 2.77, "Voronoi_volume_A3": 10.4, "Bader_charge_e": 0.93}, "top_over_its_two_ends_eV": {"r²SCAN": [1.76, 1.76]}, "top_over_the_lowest_form_eV": {"r²SCAN": 2.16}}, {"hop": 3, "between_forms": ["B", "B"], "atoms_that_move_A": [["B", 2.76]], "B_at_the_top": {"height_A": -1.83, "neighbours_A": {"Ir": [1.89, 1.91, 1.93, 2.23]}, "next_atom_beyond_those_A": 2.72, "Voronoi_volume_A3": 10.4, "Bader_charge_e": 0.99}, "top_over_its_two_ends_eV": {"r²SCAN": [2.04, 2.04]}, "top_over_the_lowest_form_eV": {"r²SCAN": 2.33}}], "lowest_route_along_[-101]": {"hops_in_a_repeat": 5, "repeat_A": {"[-101]": 5.44, "[1-21]": 9.42}, "highest_hop": 3, "migration_barrier_eV": {"r²SCAN": 2.33, "PBEsol": 2.41, "RPBE": 2.14}}, "lowest_route_along_[1-21]": {"hops_in_a_repeat": 5, "repeat_A": {"[-101]": 5.44, "[1-21]": 9.42}, "highest_hop": 3, "migration_barrier_eV": {"r²SCAN": 2.33, "PBEsol": 2.41, "RPBE": 2.14}}}], "result": {"in the perfect crystal": {"carried_in_r²SCAN_by": "B as an interstitial", "activation_energy_eV": {"r²SCAN": 2.4, "PBEsol": 2.5, "RPBE": 2.26}}, "along [-101]": {"carried_in_r²SCAN_by": "B as an interstitial", "activation_energy_eV": {"r²SCAN": 2.33, "PBEsol": 2.41, "RPBE": 2.14}}, "along [1-21]": {"carried_in_r²SCAN_by": "B as an interstitial", "activation_energy_eV": {"r²SCAN": 2.33, "PBEsol": 2.41, "RPBE": 2.14}}, "segregation_energy_eV_negative_if_bound": {"r²SCAN": -0.84, "PBEsol": -0.95, "RPBE": -0.76}, "easiest_top_over_the_lowest_state_in_the_perfect_crystal_eV": {"r²SCAN": 1.49, "PBEsol": 1.46, "RPBE": 1.39}, "easiest_direction_less_the_perfect_crystal_eV": {"r²SCAN": -0.07, "PBEsol": -0.09, "RPBE": -0.12}, "agreement": "The methods agree on the sign. In r²SCAN, PBEsol and RPBE the activation energy is lower along the interface. They span 0.05 eV, or 42% of the largest.", "with_the_segregation_energy_counted": {"about": "That difference plus the segregation energy is the change in the activation energy of the flux of B, while it's dilute and in equilibrium with the perfect crystal. A strongly bound one soon fills its sites, and then gains less.", "easiest_direction_less_the_perfect_crystal_eV": {"r²SCAN": -0.91, "PBEsol": -1.03, "RPBE": -0.88}, "agreement": "The methods agree on the sign. In r²SCAN, PBEsol and RPBE that flux has a lower activation energy along the interface. They span 0.15 eV, or 15% of the largest."}, "log10_rates": {"about": "The common logarithm of (kT/h) exp(−E/kT), per second, with that activation energy as E. The prefactor is assumed, and entropies and correlation are left out, so it may be off by a few powers of ten.", "at_100_C": {"easiest direction": {"r²SCAN": -18.6, "PBEsol": -19.7, "RPBE": -16.0, "spread": 3.7}, "perfect crystal": {"r²SCAN": -19.5, "PBEsol": -20.9, "RPBE": -17.6, "spread": 3.3}}, "at_400_C": {"easiest direction": {"r²SCAN": -4.3, "PBEsol": -4.9, "RPBE": -2.9, "spread": 2.0}, "perfect crystal": {"r²SCAN": -4.8, "PBEsol": -5.6, "RPBE": -3.8, "spread": 1.8}}}}, "structures": {"of": "B as an interstitial, at the interface, relaxed in r²SCAN", "cell_A": [[10.8748, 0.0, 0.0], [-5.4374, 9.4178, 0.0], [5.4374, -3.1393, 22.7769]], "interface_at_z_A": 11.39, "symbols": "Ir Ir Ir Ir Ir Ir Ir Ir Ir Ir Ir Ir Ir Ir Ir Ir N N N N N N N N N N N N N Ti Ti Ti Ti Ti Ti Ti Ti Ti Ti Ti Ti Ti Ir Ir Ir Ir Ir Ir Ir Ir Ir Ir Ir Ir Ir Ir Ir Ir Ir Ir Ir Ir Ir Ir Ir Ir Ir Ir Ir Ir Ir Ir Ir Ir Ir Ir Ir Ir Ir Ir Ir Ir Ir Ir Ir Ir Ir Ir Ir Ir Ir Ir Ir Ir Ir Ir Ir Ir Ir Ir Ir Ir Ir Ir Ir Ir Ir Ir Ir Ir Ir Ir Ir Ir Ir Ir Ir Ir Ir Ir Ir Ir Ti Ti Ti Ti Ti Ti Ti Ti Ti Ti Ti Ti Ti N N N N N N N N N N N N N Ti Ti Ti Ti Ti Ti Ti Ti Ti Ti Ti Ti Ti N N N N N N N N N N N N N Ti Ti Ti Ti Ti Ti Ti Ti Ti Ti Ti Ti Ti B", "lowest_form_A": [[-0.0, 6.28, 21.84], [4.01, -0.76, 21.88], [2.68, 1.65, 21.89], [1.41, 3.98, 21.88], [2.77, 6.32, 21.88], [6.72, -0.77, 21.88], [5.36, 1.6, 22.01], [4.14, 3.97, 22.01], [5.53, 6.27, 21.89], [9.54, -0.8, 21.83], [8.1, 1.49, 21.89], [6.81, 3.85, 22.01], [8.18, 6.21, 21.88], [12.23, -0.75, 21.83], [10.84, 1.55, 21.83], [9.53, 3.86, 21.88], [10.06, 3.41, 18.51], [12.15, 1.18, 18.54], [2.07, 4.09, 18.52], [14.24, -1.0, 18.51], [4.22, 1.89, 18.58], [4.96, 4.81, 18.58], [-0.0, 6.28, 18.48], [6.3, -0.26, 18.52], [7.12, 2.71, 18.58], [7.94, 5.58, 18.52], [8.32, -2.42, 18.51], [9.21, 0.51, 18.54], [11.26, -1.7, 18.54], [8.82, 2.23, 19.69], [10.87, -0.0, 19.68], [11.68, 2.86, 19.7], [12.95, -2.13, 19.7], [2.96, 0.66, 19.69], [3.66, 3.53, 19.69], [9.62, 5.13, 19.69], [5.07, -1.48, 19.69], [5.98, 1.4, 19.69], [6.66, 4.48, 19.69], [1.62, 5.77, 19.69], [8.0, -0.73, 19.7], [4.53, 6.53, 19.69], [-4.08, 8.66, 1.37], [-0.03, 1.56, 1.37], [-1.41, 3.92, 1.4], [-2.72, 6.32, 1.4], [-1.34, 8.67, 1.4], [2.7, 1.57, 1.36], [1.32, 3.9, 1.39], [-0.0, 6.28, 1.44], [1.4, 8.61, 1.39], [5.46, 1.57, 1.36], [4.07, 3.9, 1.36], [2.74, 6.24, 1.4], [4.1, 8.62, 1.37], [8.16, 1.56, 1.36], [6.78, 3.94, 1.36], [5.44, 6.29, 1.36], [-2.72, 7.87, 3.59], [1.35, 0.79, 3.57], [-0.02, 3.13, 3.59], [-1.37, 5.5, 3.6], [0.01, 7.86, 3.6], [4.08, 0.8, 3.59], [2.71, 3.14, 3.58], [1.36, 5.48, 3.6], [2.73, 7.84, 3.59], [6.8, 0.78, 3.58], [5.44, 3.14, 3.58], [4.09, 5.48, 3.59], [5.44, 7.85, 3.57], [9.51, 0.78, 3.57], [8.14, 3.13, 3.59], [6.79, 5.5, 3.58], [-1.37, 7.08, 5.78], [2.72, 0.01, 5.8], [1.36, 2.33, 5.79], [-0.01, 4.7, 5.78], [1.37, 7.06, 5.78], [5.45, 0.01, 5.8], [4.08, 2.35, 5.81], [2.72, 4.69, 5.8], [4.08, 7.06, 5.8], [8.17, 0.01, 5.79], [6.8, 2.36, 5.81], [5.43, 4.71, 5.81], [6.78, 7.08, 5.79], [10.87, 0.0, 5.8], [9.51, 2.35, 5.8], [8.13, 4.72, 5.8], [-0.0, 6.28, 7.92], [4.1, -0.76, 7.98], [2.73, 1.57, 8.03], [1.33, 3.88, 7.97], [2.73, 6.25, 7.98], [6.85, -0.78, 7.98], [5.46, 1.58, 8.02], [4.08, 3.9, 8.02], [5.43, 6.27, 8.03], [9.53, -0.8, 8.03], [8.15, 1.58, 8.03], [6.77, 3.94, 8.02], [8.13, 6.33, 7.98], [12.24, -0.76, 8.03], [10.85, 1.57, 8.03], [9.48, 3.93, 7.98], [1.4, 5.42, 10.09], [0.04, 7.93, 10.09], [4.14, 0.78, 10.31], [2.67, 3.1, 10.31], [4.04, 5.44, 10.3], [2.77, 7.78, 10.3], [6.85, 0.77, 10.31], [5.44, 3.14, 10.34], [6.78, 5.56, 10.31], [5.46, 7.87, 10.35], [9.51, 0.76, 10.35], [8.12, 3.2, 10.3], [-1.45, 5.5, 10.09], [-2.68, 7.94, 10.3], [1.33, 0.81, 10.35], [-0.1, 3.13, 10.3], [7.48, 7.19, 12.5], [9.65, 4.96, 12.56], [4.91, -1.44, 12.56], [0.9, 2.87, 12.5], [1.74, 5.87, 12.56], [7.93, -0.66, 12.5], [2.88, 0.72, 12.49], [3.81, 3.64, 12.5], [4.62, 6.55, 12.49], [10.87, -0.01, 12.51], [5.8, 1.47, 12.5], [6.69, 4.29, 12.5], [8.8, 2.13, 12.49], [-1.7, 6.71, 13.66], [0.47, 4.58, 13.66], [1.23, 7.52, 13.66], [2.55, 2.41, 13.68], [3.37, 5.31, 13.69], [9.6, -1.19, 13.65], [4.58, 0.26, 13.69], [5.44, 3.14, 13.7], [6.25, 6.0, 13.68], [12.53, -0.52, 13.65], [7.51, 1.0, 13.68], [8.36, 3.83, 13.69], [10.48, 1.69, 13.65], [7.93, 5.54, 14.86], [10.05, 3.36, 14.87], [-0.0, 6.27, 14.89], [12.14, 1.19, 14.87], [2.1, 4.1, 14.86], [2.94, 7.02, 14.86], [3.32, -0.97, 14.87], [4.19, 1.92, 14.87], [5.01, 4.82, 14.87], [11.28, -1.7, 14.87], [6.27, -0.23, 14.86], [7.11, 2.66, 14.87], [9.2, 0.5, 14.87], [9.62, 5.06, 16.09], [11.72, 2.89, 16.09], [1.68, 5.8, 16.09], [2.93, 0.71, 16.11], [3.77, 3.61, 16.12], [4.59, 6.52, 16.11], [5.01, -1.45, 16.09], [5.86, 1.45, 16.12], [6.68, 4.34, 16.12], [12.95, -2.19, 16.09], [7.94, -0.71, 16.09], [8.79, 2.18, 16.11], [10.87, -0.0, 16.1], [8.37, 3.88, 17.34], [10.47, 1.69, 17.32], [0.42, 4.58, 17.34], [12.54, -0.5, 17.32], [2.51, 2.39, 17.34], [3.33, 5.31, 17.34], [9.19, 6.75, 17.34], [4.61, 0.23, 17.34], [5.44, 3.14, 17.38], [6.25, 6.04, 17.34], [6.69, -1.93, 17.34], [7.54, 0.98, 17.34], [9.61, -1.2, 17.32], [-0.0, 6.28, 11.24]], "top_of_the_easiest_route_A": [[-0.0, 6.28, 21.84], [4.01, -0.76, 21.88], [2.68, 1.65, 21.89], [1.41, 3.98, 21.88], [2.77, 6.32, 21.88], [6.72, -0.77, 21.88], [5.36, 1.6, 22.01], [4.14, 3.97, 22.01], [5.53, 6.27, 21.89], [9.54, -0.8, 21.83], [8.1, 1.49, 21.89], [6.81, 3.85, 22.01], [8.18, 6.21, 21.88], [12.23, -0.75, 21.83], [10.84, 1.55, 21.83], [9.53, 3.86, 21.88], [10.06, 3.41, 18.51], [12.15, 1.18, 18.54], [2.07, 4.09, 18.52], [14.24, -1.0, 18.51], [4.22, 1.89, 18.58], [4.96, 4.81, 18.58], [-0.0, 6.28, 18.48], [6.3, -0.26, 18.52], [7.12, 2.71, 18.58], [7.94, 5.58, 18.52], [8.32, -2.42, 18.51], [9.21, 0.51, 18.54], [11.26, -1.7, 18.54], [8.82, 2.23, 19.69], [10.87, -0.0, 19.68], [11.68, 2.86, 19.7], [12.95, -2.13, 19.7], [2.96, 0.66, 19.69], [3.66, 3.53, 19.69], [9.62, 5.13, 19.69], [5.07, -1.48, 19.69], [5.98, 1.4, 19.69], [6.66, 4.48, 19.69], [1.62, 5.77, 19.69], [8.0, -0.73, 19.7], [4.53, 6.53, 19.69], [-4.06, 8.67, 1.37], [-0.01, 1.56, 1.37], [-1.39, 3.93, 1.39], [-2.71, 6.33, 1.39], [-1.33, 8.68, 1.4], [2.72, 1.58, 1.36], [1.33, 3.9, 1.39], [0.02, 6.29, 1.43], [1.41, 8.62, 1.38], [5.47, 1.58, 1.36], [4.07, 3.91, 1.35], [2.75, 6.25, 1.39], [4.11, 8.63, 1.37], [8.18, 1.56, 1.36], [6.79, 3.95, 1.35], [5.46, 6.3, 1.35], [-2.7, 7.88, 3.59], [1.38, 0.8, 3.58], [0.0, 3.14, 3.58], [-1.33, 5.52, 3.57], [0.03, 7.87, 3.6], [4.1, 0.81, 3.59], [2.73, 3.14, 3.58], [1.39, 5.5, 3.6], [2.76, 7.85, 3.59], [6.82, 0.79, 3.57], [5.45, 3.15, 3.56], [4.1, 5.5, 3.56], [5.47, 7.86, 3.57], [9.53, 0.78, 3.58], [8.16, 3.14, 3.57], [6.81, 5.51, 3.56], [-1.33, 7.09, 5.78], [2.75, 0.01, 5.81], [1.39, 2.35, 5.8], [0.03, 4.72, 5.78], [1.4, 7.08, 5.79], [5.48, 0.03, 5.8], [4.11, 2.36, 5.81], [2.75, 4.71, 5.78], [4.11, 7.08, 5.8], [8.2, 0.02, 5.8], [6.83, 2.37, 5.76], [5.42, 4.74, 5.74], [6.81, 7.08, 5.8], [10.9, 0.01, 5.8], [9.54, 2.37, 5.8], [8.22, 4.76, 5.71], [0.04, 6.31, 7.96], [4.15, -0.74, 8.0], [2.77, 1.58, 8.03], [1.38, 3.9, 7.97], [2.76, 6.26, 7.99], [6.88, -0.75, 8.01], [5.49, 1.6, 8.02], [4.11, 3.92, 8.0], [5.46, 6.29, 8.02], [9.56, -0.78, 8.04], [8.19, 1.61, 8.02], [6.83, 4.01, 7.76], [8.19, 6.33, 7.98], [12.28, -0.76, 8.03], [10.89, 1.58, 8.02], [9.54, 3.97, 7.96], [1.35, 5.46, 10.14], [0.12, 7.84, 10.18], [4.15, 0.7, 10.29], [2.65, 3.12, 10.32], [4.04, 5.44, 10.3], [2.8, 7.79, 10.29], [6.89, 0.81, 10.34], [5.2, 3.01, 10.6], [6.82, 5.52, 10.4], [5.5, 7.84, 10.35], [9.56, 0.76, 10.36], [8.4, 3.21, 10.54], [-1.3, 5.57, 10.17], [-2.65, 7.87, 10.29], [1.36, 0.78, 10.36], [0.04, 3.15, 10.19], [7.46, 7.18, 12.51], [9.59, 4.92, 12.52], [4.86, -1.43, 12.5], [0.88, 2.86, 12.5], [1.73, 5.86, 12.5], [7.89, -0.69, 12.51], [2.86, 0.72, 12.49], [3.75, 3.67, 12.61], [4.62, 6.54, 12.49], [10.85, -0.02, 12.51], [5.78, 1.43, 12.56], [6.66, 4.28, 12.58], [8.76, 2.06, 12.62], [-1.72, 6.69, 13.63], [0.43, 4.58, 13.61], [1.19, 7.5, 13.62], [2.51, 2.4, 13.7], [3.34, 5.34, 13.7], [9.58, -1.2, 13.66], [4.55, 0.23, 13.69], [5.4, 3.12, 13.76], [6.23, 5.99, 13.71], [12.52, -0.52, 13.66], [7.48, 0.96, 13.74], [8.33, 3.82, 13.73], [10.47, 1.67, 13.68], [7.93, 5.53, 14.87], [10.04, 3.36, 14.87], [-0.03, 6.26, 14.81], [12.12, 1.19, 14.87], [2.06, 4.1, 14.86], [2.91, 7.0, 14.86], [3.31, -0.99, 14.86], [4.16, 1.91, 14.89], [4.99, 4.82, 14.9], [11.26, -1.71, 14.88], [6.24, -0.26, 14.86], [7.08, 2.65, 14.92], [9.19, 0.47, 14.9], [9.61, 5.06, 16.09], [11.71, 2.89, 16.1], [1.65, 5.79, 16.08], [2.92, 0.7, 16.11], [3.74, 3.61, 16.13], [4.57, 6.52, 16.11], [5.0, -1.47, 16.08], [5.84, 1.44, 16.14], [6.67, 4.34, 16.14], [12.94, -2.19, 16.1], [7.92, -0.73, 16.1], [8.78, 2.17, 16.12], [10.87, -0.01, 16.11], [8.36, 3.87, 17.35], [10.46, 1.69, 17.32], [0.42, 4.59, 17.33], [12.54, -0.5, 17.32], [2.5, 2.39, 17.34], [3.32, 5.3, 17.35], [9.19, 6.75, 17.34], [4.6, 0.22, 17.35], [5.43, 3.13, 17.4], [6.25, 6.04, 17.34], [6.68, -1.93, 17.33], [7.54, 0.97, 17.35], [9.6, -1.21, 17.32], [6.75, 3.45, 9.56]]}, "run_times": ["search for forms and paths on the learned potential PET-MAD, 15 runs (108 to 188 atoms): 2 to 1,954 s each on 8 vCPUs (AMD EPYC, Intel Xeon).", "search for forms and paths on the learned potential PET-MAD (188 atoms): 4,486 s on 16 vCPUs (AMD EPYC).", "r²SCAN relaxations of forms, paths and saddles in the DFT code, 26 runs (187 to 188 atoms): 350 to 5,893 s each on 16 vCPUs (AMD EPYC, AMD EPYC 9755, Intel Xeon, Intel Xeon 6975P-C, Intel Xeon Platinum 8488C).", "r²SCAN single point, with a search for lower electronic states, in the DFT code, 11 runs (109 to 188 atoms): 42 to 150 s each on one H100.", "PBEsol stresses of the perfect crystal, for its lattice, in the DFT code (1 atoms): 5 s on 16 vCPUs (AMD EPYC).", "PBEsol single point, with a search for lower electronic states, in the DFT code, 5 runs (109 to 188 atoms): 23 to 85 s each on one H100.", "RPBE stresses of the perfect crystal, for its lattice, in the DFT code (1 atoms): 5 s on 16 vCPUs (AMD EPYC).", "RPBE single point, with a search for lower electronic states, in the DFT code, 5 runs (109 to 188 atoms): 24 to 74 s each on one H100.", "r²SCAN single point, with a search for lower electronic states, in the DFT code, 2 runs (108 to 187 atoms): 49 to 126 s each on one H200.", "PBEsol single point, with a search for lower electronic states, in the DFT code, 2 runs (108 to 187 atoms): 20 to 70 s each on one H200.", "RPBE single point, with a search for lower electronic states, in the DFT code, 2 runs (108 to 187 atoms): 27 to 78 s each on one H200.", "r²SCAN relaxations of forms, paths and saddles in the DFT code, 4 runs (108 to 109 atoms): 287 to 868 s each on 8 vCPUs (AMD EPYC, Intel Xeon).", "r²SCAN single point, with a search for lower electronic states, in the DFT code (108 atoms): 1,091 s on 16 vCPUs (Intel Xeon).", "PBEsol single point, with a search for lower electronic states, in the DFT code (108 atoms): 140 s on 16 vCPUs (AMD EPYC).", "RPBE single point, with a search for lower electronic states, in the DFT code (108 atoms): 421 s on 16 vCPUs (Intel Xeon)."]}